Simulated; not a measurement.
{"reaction": "Hf(N(CH3)2)3Cp + cyclo[NHSiH2NHSiH2] → Hf(cyclo[NSiH2NHSiH2])(N(CH3)2)3 + CpH", "site": "cyclo[NHSiH2NHSiH2] stands for a silazane ring of two Si. The surface is silicon nitride.", "what": "Exchange. It breaks Hf–C and H–N, and makes Hf–N and H–C.", "abbreviations": {"CpH": "cyclopentadiene, C5H6", "Cp": "cyclopentadienyl, C5H5"}, "about": "In area-selective deposition, unwanted growth often starts at a few sites or flaws of the surface that should stay bare. This is one first reaction at such a site, of a precursor, a fragment of one, an inhibitor, a co-reactant or a by-product. The second reactant is a small molecule that stands for one site of a surface, and its other groups only cap the bonds that would go on into the solid. It's free in the gas, so it lacks the solid's stiffness, crowding and neighbouring sites, and a cap that bends round and binds can set a value or a trend. Each molecule is taken as a monomer, though some dimerise, as many of Al's do. The entropies and rates are those of two free molecules, so they don't give a chance of sticking to a surface. The reaction was listed by rule, so the same pair may react faster in another way, and its molecules may never have been made. A complex may be held by a cap, and needn't be the lowest. Formulas show which atoms were joined at the start, and no multiple bonds.", "method": {"program": "PySCF 2.15.1, in Gaussian basis sets with density fitting. Elements beyond Kr have scalar-relativistic core potentials, and lighter ones no relativity.", "search": "The learned potential OrbMol-v2 searched each molecule's shapes, conformers and spins. It sought the path from random guesses with the bonds half made, and by drawing the free molecules together, and followed each saddle down on both sides. Isomers of one complex are taken to interconvert freely.", "structures": "The lowest few forms of each molecule and the lowest path's saddles were relaxed in ωB97X-D3(BJ), in def2-TZVP with def2-SVP on C and H. So were that path's intermediates, and the reactants' complex and the deepest one where the potential binds them by over 34 kJ/mol, in one whole spin. That functional also gave the harmonic vibrations (by finite differences), the dipoles, the Mayer bond orders and the Hirshfeld charges, whose free atoms are spherical, spin-restricted Hartree–Fock ones.", "energies": "Single points on those structures in def2-TZVPD, with no counterpoise correction. ωB97M-V is the main method, and each molecule has the spin that is lowest in it. Open shells are unrestricted, and so is a singlet saddle, pair's complex or molecule with a partly filled d shell, where ωB97X-D3(BJ) finds that lower. Those states were tested for stability only in that functional, from which the others start. The d⁰ molecules of Cr, Ru and Os were tested too, unless a doubt says otherwise, but are taken as open shells only where all four functionals prefer that by 8 kJ/mol or more, since exact exchange favours it. Other singlet molecules are restricted and untested. r²SCAN has no exact exchange, and usually puts barriers too low. Spin–orbit coupling is left out, but for the levels of free O, OH and halogen atoms, which are from separate first-order PBE0 runs in our DFT code.", "thermal_terms": "Ideal gases at 1 bar, of rigid rotors with unscaled harmonic vibrations, each in one conformer. The entropy of modes under about 100 cm⁻¹ is damped by Grimme's formula. All the methods share these terms.", "rates": "Transition-state theory from the free reactants over each saddle, with Eckart's tunnelling. That is in series with their meeting, as hard spheres 5 Å across, and with the products' parting, by detailed balance with such a meeting (or for a single product, with its falling apart at kT/h). They're forward rates, in the limit of high pressure, with any complex in a steady state. An error of 10 kJ/mol changes one eightfold at 300 °C. The shared entropies' error can be tenfold too, and isn't in the spread."}, "known_errors": ["Against measurements on small molecules, ωB97M-V missed three of our five marks. Its reaction enthalpies are off by 7 kJ/mol on average (8%) in 27 cases with no transition metal, which passed, and by 20 (24%) in 14 with one, which missed. Its 16 rates of abstraction are off threefold on average, which passed. Its 12 other rates are off twentyfold, and their changes between like cases by 106%, which missed. The worst are its only two of transition metals: Ti(NMe2)4 with NH3 is ten million times too slow, for no known reason, and Fe(CO)4 with H2, which changes spin, 20,000 times too fast. Its 20 activation energies are off by 7 kJ/mol (42%), which missed. In that order CCSD(T), which lacks that Ti case, is off by 6%, 16%, elevenfold, eightfold and 21%. Four more cases have no calculated rate. Nearly all the rates are of silanes and germanes, and none is of Mo, W, Ru, Rh or Ir, nor of an exchange between centres, a silylation, an addition to an oxo or a transfer of O.", "In 47 random cases with a rate, most of them small, a separate search from other random starts gave one over ten times higher in 1 (2%), by 300,000 times, and over ten times lower in 2.", "DFT refines only the potential's lowest saddle for a stage, unless that fails. ", "No site's model was checked against a measurement on a surface. So a small difference between two sites may be chance."], "molecules": {"Hf(N(CH3)2)3Cp": {"spin": "singlet", "reacting_bonds": ["Hf–C 2.51 Å, order 0.35; summed over that group's 5 donor atoms, 1.60"], "charges_e": ["Hf +0.63"], "dipole_D": 0.23, "symmetry_number": 1}, "cyclo[NHSiH2NHSiH2]": {"spin": "singlet", "reacting_bonds": ["H–N 1.00 Å, order 0.96"], "dipole_D": 0.0, "symmetry_number": 4}, "Hf(cyclo[NSiH2NHSiH2])(N(CH3)2)3": {"spin": "singlet", "reacting_bonds": ["Hf–N 2.07 Å, order 0.97"], "charges_e": ["Hf +0.72"], "dipole_D": 0.73, "symmetry_number": 1}, "CpH": {"spin": "singlet", "reacting_bonds": ["H–C 1.11 Å, order 0.92"], "dipole_D": 0.49, "symmetry_number": 2}}, "reaction_enthalpy_at_298_K_kJ_mol": {"ωB97M-V": 51.1, "PW6B95-D3(BJ)": 54.1, "PBE0-D3(BJ)": 44.7, "r²SCAN-D4": 44.7, "range": "9.4 kJ/mol, 19% of their mean size", "signs": "agree"}, "of_which_zero_point_kJ_mol": -4.4, "reaction_entropy_at_298_K_J_mol_K": 29.1, "ωB97M-V_reaction_free_energy_at_1_bar_kJ_mol": {"100 °C": 41.2, "200 °C": 39.7, "300 °C": 38.5, "400 °C": 37.5}, "paths": [{"whole_spin": "singlet", "tries": 200, "path": "The lowest found. A lower one may exist.", "stages": [{"imaginary_mode_cm-1": "1289i", "enthalpy_over_the_free_reactants_at_298_K_kJ_mol": {"ωB97M-V": 102.5, "PW6B95-D3(BJ)": 97.5, "PBE0-D3(BJ)": 81.6, "r²SCAN-D4": 80.1, "range": "22.4 kJ/mol, 25% of their mean size", "signs": "agree"}, "of_which_zero_point_kJ_mol": -8.8, "entropy_at_298_K_J_mol_K": -189.1, "parting": ["Hf–C 2.95 Å, order 0.22; summed over that group's 5 donor atoms, 0.56", "H–N 1.38 Å, order 0.27"], "forming": ["Hf–N 2.17 Å, order 0.65", "H–C 1.35 Å, order 0.57"], "charge_on_the_first_reactants_atoms_e": 0.02, "structure_Å": "Hf 0.00 0.00 0.00; C -2.41 -1.03 1.51; H -3.12 -0.44 2.12; H -2.90 -1.99 1.25; H -1.54 -1.28 2.14; N -1.99 -0.31 0.32; C -3.09 -0.08 -0.59; H -2.74 0.42 -1.51; H -3.88 0.56 -0.15; H -3.58 -1.03 -0.89; C 0.83 0.57 3.00; H 0.90 1.55 3.50; H 1.54 -0.11 3.50; H -0.19 0.18 3.17; N 1.09 0.68 1.58; C 2.41 1.20 1.28; H 2.57 1.24 0.19; H 2.55 2.23 1.66; H 3.21 0.57 1.72; C 1.73 -2.46 0.88; H 1.49 -3.12 1.74; H 2.33 -1.62 1.26; H 2.37 -3.04 0.19; N 0.52 -1.98 0.24; C -0.28 -3.09 -0.24; H -0.49 -3.81 0.57; H -1.25 -2.73 -0.62; H 0.22 -3.64 -1.06; C -1.07 2.54 -2.19; H -1.91 2.25 -2.83; C 0.28 2.79 -2.64; H 0.55 3.04 -3.67; C 1.03 3.20 -1.47; H 2.08 3.50 -1.47; C 0.22 3.04 -0.36; H 0.50 3.24 0.68; C -1.09 2.62 -0.80; H -1.96 2.46 -0.16; N 1.57 -1.60 -3.49; H 1.90 -2.30 -4.13; Si 2.33 -0.52 -2.38; H 3.04 -1.12 -1.23; H 3.26 0.47 -3.00; N 0.77 0.20 -2.02; H 0.60 1.50 -2.43; Si 0.03 -0.86 -3.22; H -0.53 -0.10 -4.37; H -1.05 -1.72 -2.69"}]}], "rates": {"°C": [100, 200, 300, 400], "log10_rate_constant_cm3_per_molecule_and_s": {"ωB97M-V": [-30.2, -27.3, -25.3, -23.9], "PW6B95-D3(BJ)": [-29.5, -26.7, -24.9, -23.5], "PBE0-D3(BJ)": [-27.3, -25.0, -23.4, -22.3], "r²SCAN-D4": [-27.1, -24.8, -23.3, -22.2], "range": [3.1, 2.5, 2.0, 1.7]}, "ωB97M-V_log10_chance_per_collision": [-20.6, -17.7, -15.8, -14.4], "ωB97M-V_limited_at_300_°C_by": "a saddle", "ωB97M-V_tunnelling_factor_at_the_highest_saddle": [3.4, 2.0, 1.6, 1.4]}, "doubts": ["Some of these results are doubtful; see the notes after them."], "notes_on_the_results": {"doubts": ["cyclo[NHSiH2NHSiH2] has an imaginary mode, of 164i cm⁻¹, which is counted as real. A lower structure may lie near."]}, "run_times": ["search over shapes, conformers and spins, with the learned potential OrbMol-v2, 2 runs (37 to 38 atoms): 154 to 230 s each on 16 vCPUs (AMD EPYC, Intel Xeon).", "ωB97X-D3(BJ) relaxations and vibrations, and single points in four functionals, in PySCF (38 atoms): 7,710 s on 16 vCPUs (AMD EPYC).", "search over shapes, conformers and spins, with the learned potential OrbMol-v2, 2 runs (10 to 11 atoms): 20 to 28 s each on 4 vCPUs (AMD EPYC).", "ωB97X-D3(BJ) relaxations and vibrations, and single points in four functionals, in PySCF (10 atoms): 187 s on 8 vCPUs (AMD EPYC).", "ωB97X-D3(BJ) relaxations and vibrations, and single points in four functionals, in PySCF (37 atoms): 3,924 s on 32 vCPUs (AMD EPYC).", "ωB97X-D3(BJ) relaxations and vibrations, and single points in four functionals, in PySCF (11 atoms): 154 s on 4 vCPUs (AMD EPYC).", "search for a reaction's path, with the learned potential OrbMol-v2 (48 atoms): 2,810 s on 16 vCPUs (AMD EPYC).", "ωB97X-D3(BJ) saddle search and vibrations, and single points in four functionals, in PySCF (48 atoms): 28,951 s on 32 vCPUs (Intel Xeon).", "ωB97X-D3(BJ) relaxation of a complex, in PySCF (48 atoms): 8,796 s on 32 vCPUs (Intel Xeon).", "search for a reaction's path, with the learned potential OrbMol-v2 (48 atoms): 1,643 s on 32 vCPUs (Intel Xeon)."]}